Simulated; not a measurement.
{"formula": "Zn(HSeO3)2", "space_group": "P2_1/c", "property": "effective masses", "method": {"name": "r²SCAN without spin–orbit coupling or phonons, as the bare bands' conductivity masses, averaged over each edge's carriers at 300 K", "program": "The DFT code and BoltzTraP2 26.3.1", "known_error": "We have no test on bands as narrow as its holes', whose masses depend strongly on the functional, and whose real carriers often hop as small polarons, while in our tests the electrons' masses of 12 semiconductors were 8% off HSE06's."}, "notes": ["A carrier's mass is the harmonic mean over directions.", "The distance to the next band is the least at one k-point, among the states within 0.1 eV of the edge.", "Coordinates of k are in the reciprocal axes of the conventional cell.", "The remaining notes are on the crystal's structure and ground state.", "The gap in r²SCAN is typically 20 to 30% too narrow, by our tests."], "structure": {"cell": {"a": 5.568, "b": 5.313, "c": 10.403, "beta": 120.66}, "sites": [["Zn", "2a", 0, 0, 0], ["H", "4e", 0.301, 0.034, 0.5327], ["Se", "4e", 0.3195, 0.6878, 0.3335], ["O", "4e", 0.1626, 0.5651, 0.7237], ["O", "4e", 0.2669, 0.742, 0.4784], ["O", "4e", 0.3202, 0.2088, 0.5742]], "relaxed_in": "r²SCAN", "starting_structure": "a guess, made by putting other elements into another crystal's structure, and relaxing or resizing it with learned potentials"}, "values": {"electron_mass_mₑ": 2.4, "electron_masses_by_direction_mₑ": {"at 3° from a": 1.7, "along b": 2.7, "at 3° from the normal to the ab plane": 3.2}, "electron_density_of_states_mass_mₑ": 2.4, "effective_density_of_conduction_states_at_300_K_per_cm3": 9.3e+19, "conduction_bottom_at": "zone-boundary point k = (0.5, 0, 0)", "distance_to_the_next_conduction_band_eV": 0.13, "hole_mass_mₑ": 5.2, "hole_masses_by_direction_mₑ": {"along c": 2.6, "along b": 7.4, "normal to the bc plane": 16}, "hole_density_of_states_mass_mₑ": 7.5, "effective_density_of_valence_states_at_300_K_per_cm3": 5.2e+20, "valence_top_at": "zone-boundary point k = (0.5, 0, 0)", "distance_to_the_next_valence_band_eV": 0.0}, "ground_state": {"method": "r²SCAN", "program": "dft", "energy_above_hull_meV_per_atom": 0, "magnetic_order": "none"}, "run_times": {"this_property": ["r²SCAN single point with band energies, 6 runs (22 atoms, 36 k-points): from 4 s (bands at 32 k-points) to 39 s (bands at 320 k-points) on 16 vCPUs, summing to 2.3 min.", "BoltzTraP2, band interpolation and Boltzmann transport (22 atoms, 7 bands, 606 irreducible k-points): 30 s on 4 vCPUs (AMD EPYC).", "Together these used 39 vCPU-minutes."]}}